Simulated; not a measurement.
{"formula": "AuNb2Se4", "space_group": "P3m1", "property": "orbital make-up of the electronic states", "method": {"name": "r²SCAN+rVV10, with Löwdin's projections of the states", "program": "our DFT code", "known_error": "In our tests on 61 crystals, our DFT code and VASP agreed within 0.05 eV on a centre and 1 point on a share nine times in ten, but another choice of orbitals often changes a share by 10 to 60% of itself, and typically moves a centre by 0.1 eV, or by 0.3 for an early metal's d and 0.7 for a metal's p."}, "notes": ["Our DFT code projects the states on free atoms' orbitals, made orthogonal by Löwdin's method, and our own script averages over energy, so counts and shares are approximate.", "A shell's centre is the mean energy of the middle 80% of its filled states, over all its element's atoms, and its marks are the means around their 10% and 90% points. Its count includes its share of the bonds, so a formally empty shell has one too.", "Energies are from the Fermi level, and states are counted down to −12 eV, or −17 for Nb 4d and Se 4p. A shell may have gaps between its marks, so its centre is a mean and needn't be a level. Weight in a distant band can pull a mark far out, and the centre too.", "Densities of states are of both spins, and are converged to about 5%, except beside narrow peaks and in dips. Those at the Fermi level are averaged over about 0.1 eV, so beside a steep edge they take in its tail.", "The rest of the states lies in shells that aren't named, such as most elements' outer s, or in no orbital, as between the atoms. Most metals' empty p shells aren't projected on, so their neighbours' counts and shares take in part of that weight.", "These states are calculated without spin–orbit coupling, which would split Au 5d and Se 4p."], "caution": "The crystal's structure or ground state is in some doubt; see the notes after the results.", "structure": {"cell": {"a": 3.502, "c": 13.983}, "sites": [["Au", "1a", 0, 0, 0], ["Nb", "1a", 0, 0, 0.2546], ["Nb", "1b", "1/3", "2/3", 0.71], ["Se", "1a", 0, 0, 0.5939], ["Se", "1a", 0, 0, 0.8263], ["Se", "1b", "1/3", "2/3", 0.1363], ["Se", "1b", "1/3", "2/3", 0.3709]], "relaxed_in": "r²SCAN+rVV10", "starting_structure": "a guess, made by putting other elements into a structure that a learned potential had relaxed, and scaling its cell"}, "values": {"filled_shells": {"Au 5d": {"electrons_per_atom": 9.7, "centre_eV": -3.83, "lower_mark_eV": -5.7, "upper_mark_eV": -2.1}, "Nb 4d": {"electrons_per_atom": 4.2, "centre_eV": -2.65, "lower_mark_eV": null, "upper_mark_eV": -0.2}, "Se 4p": {"electrons_per_atom": 4.3, "centre_eV": -3.47, "lower_mark_eV": -6.0, "upper_mark_eV": -1.4}}, "states_at_the_fermi_level_per_eV_per_atom": 0.48, "mean_states_per_eV_per_atom_in_ranges_from_the_fermi_level": {"−1.5 to 0 eV": 0.5, "−0.3 to 0 eV": 0.73, "0 to 0.3 eV": 0.34, "0 to 1.5 eV": 0.22}, "shares_at_the_fermi_level_percent": {"Nb 4d": 74, "Se 4p": 20, "Au 5d": 2, "the rest": 5}, "states_at_the_fermi_level_per_eV_per_atom_of_its_element": {"Au 5d": 0.054, "Nb 4d": 1.24, "Se 4p": 0.17}}, "ground_state": {"method": "r²SCAN+rVV10", "program": "our DFT code", "energy_above_hull_meV_per_atom": 116, "magnetic_order": "none", "kind_of_order_is_decided_in_this_method": false}, "notes_on_the_results": {"notes": ["Part of Nb 4d lies far down, among the s bands, which pull its lower mark down to −8.2 eV, so that isn't given as a value.", "Within 1.5 eV of the Fermi level the density of states, per eV and atom and averaged over about 0.1 eV, is highest (1.02) at −0.30 eV. It stays above half of that from −0.47 to −0.03 eV. Within 1.5 eV of the Fermi level it is lowest (0.041) at +0.70 eV.", "The remaining notes are on the crystal's structure and ground state.", "The magnetic order is undecided, since the lowest states are too close to rank with confidence."]}, "run_times": {"this_property": ["Our DFT code, r²SCAN+rVV10 single point with density of states (7 atoms, 432 k-points, 2,420-point k-mesh for the density of states): 28 s on 16 vCPUs (AMD EPYC)."]}}